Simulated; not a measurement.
{"formula": "Sc3Ag3Ge2Si", "space_group": "P-62m", "property": "Bader charges", "method": {"name": "r²SCAN, with Bader's analysis of the density", "program": "our DFT code", "known_error": "In our tests on over 100 crystals, our DFT code's and VASP's mean charges of an element differed by 0.01 e in the median, and by about 0.3 e at most, in perchlorates, where our DFT code's match a calculation with all the electrons."}, "notes": ["A Bader charge is not an oxidation state: in a salt it's usually smaller, and in an alloy it also counts how the atoms share the space.", "Our own script averages the atoms' charges, and gives any maximum of the density on a bond between two like atoms of a non-metal or metalloid to those atoms.", "Electrons between the atoms, as in an electride, count as an atom's unless the density has a maximum there."], "values": {"mean_charges_e": {"Sc": 1.58, "Ag": -0.51, "Ge": -1.29, "Si": -0.63}, "mean_basin_volumes_Å3": {"Sc": 11.8, "Ag": 20.0, "Ge": 24.2, "Si": 19.0}}, "structure": {"cell": {"a": 6.852, "c": 4.002}, "sites": [["Sc", "3f", 0.4165, 0, 0], ["Ag", "3g", 0.752, 0, 0.5], ["Ge", "2d", "1/3", "2/3", 0.5], ["Si", "1a", 0, 0, 0]], "relaxed_in": "r²SCAN", "starting_structure": "a guess, made by putting other elements into another crystal's structure, and relaxing or resizing it with learned potentials"}, "ground_state": {"method": "r²SCAN", "program": "our DFT code", "energy_above_hull_meV_per_atom": 0, "magnetic_order": "none"}, "repeats": [{"of": "Bader's analysis", "report": ["The program critic2 divided VASP's r²SCAN density of our DFT code's structure among the atoms by Bader's method.", "Bader charges, in e, as each element's mean: Sc +1.56, Ag −0.52, Ge −1.26 and Si −0.59."]}], "run_times": {"this_property": ["Our DFT code, r²SCAN single point with Bader charges (9 atoms, 768 k-points): 31 s on 4 vCPUs (AMD EPYC)."]}}